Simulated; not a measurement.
{"series": "Pairs of a vacancy of C with a defect on a site of C in 4H-SiC, at the charge +2", "what_changes": "the partner", "about": "These values are gathered from the members' own records, and the series may have further members that aren't given here. A pair of members is compared in the methods that have both. The methods disagree on it if two put it in opposite orders, each by more than any stated margin, and it's otherwise too close to tell if one is within that margin. Signs are counted likewise. A percentage is null where the mean size is within the margin. Agreement between methods doesn't show that they're right.", "quantities": [{"quantity": "the relaxation volume with the Fermi level tied to the conduction band's edge, in Å³", "methods_and_checks": ["Plane-wave PAW DFT, from supercells' stresses, with each method on its own lattice. Against measurements, and as a share of their mean size, HSE06 missed the volumes of 12 dopants in Si, Ge, GaAs and diamond by 20% on average, the pressure shifts of 16 levels in Si, Ge, GaAs and InP by 19%, and the traceless dipoles of 6 defects in Si and diamond by 26%, with every clear sign right. Most of those levels' shifts are largely the band's own. No other host was checked, and so no oxide or nitride."], "members": [{"member": "Cl on a site of C", "HSE06": 8.5, "DD-r²SCAN": 9.0, "r²SCAN": 9.2}, {"member": "O on a site of C", "HSE06": -1.0, "DD-r²SCAN": -0.7, "r²SCAN": -0.6}, {"member": "P on a site of C", "HSE06": 10.6, "DD-r²SCAN": 11.1, "r²SCAN": 11.2}, {"member": "S on a site of C", "HSE06": 8.4, "DD-r²SCAN": 8.9, "r²SCAN": 9.1}, {"member": "Si on a site of C", "HSE06": 14.9, "DD-r²SCAN": 15.4, "r²SCAN": 15.4}, {"member": "a vacancy of C", "HSE06": -1.4, "DD-r²SCAN": -0.8, "r²SCAN": -0.7}], "agreement": {"margin": 0.7, "all methods": {"on_each_member's_sign": {"agree": 4, "disagree": 0, "too_close_to_tell": 2}, "on_each_pair's_order": {"agree": 13, "disagree": 0, "too_close_to_tell": 2}}, "DD-r²SCAN against HSE06": {"on_each_member's_sign": {"agree": 5, "disagree": 0, "too_close_to_tell": 1}, "on_each_pair's_order": {"agree": 13, "disagree": 0, "too_close_to_tell": 2}, "mean_difference": 0.483, "mean_absolute_difference_as_percent_of_the_mean_size": 6.5, "mean_absolute_difference_in_changes_between_members_as_percent_of_their_mean_size": 1.3}, "r²SCAN against HSE06": {"on_each_member's_sign": {"agree": 4, "disagree": 0, "too_close_to_tell": 2}, "on_each_pair's_order": {"agree": 13, "disagree": 0, "too_close_to_tell": 2}, "mean_difference": 0.6, "mean_absolute_difference_as_percent_of_the_mean_size": 8.0, "mean_absolute_difference_in_changes_between_members_as_percent_of_their_mean_size": 1.9}}}]}